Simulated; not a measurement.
{"formula": "Zr3Mn2Ni", "space_group": "P4/mmm", "property": "altermagnetism and spin splitting", "method": {"name": "r²SCAN", "program": "dft", "known_error": "Its classing of a given order agreed with a second analysis for all 137 antiferromagnets in our tests, so it is as sure as the calculated order and structure."}, "notes": ["The remaining notes are on the crystal's structure and ground state.", "r²SCAN can give a metal moments that are too large, or that the real one lacks, and can choose the wrong order.", "r²SCAN's large moments on Mn made several metals' volumes over 5% too large in our tests."], "caution": "The crystal's structure or ground state is in some doubt; see the notes after the results.", "values": {"is_altermagnet": false, "largest_spin_moment_within_a_sphere_μB": 3.62}, "structure": {"cell": {"a": 3.086, "c": 11.335}, "sites": [["Zr", "1a", 0, 0, 0], ["Zr", "2g", 0, 0, 0.3499], ["Mn", "2h", 0.5, 0.5, 0.1768], ["Ni", "1d", 0.5, 0.5, 0.5]], "relaxed_in": "r²SCAN", "starting_structure": "a guess, made by putting other elements into a known structure and scaling its cell"}, "ground_state": {"method": "r²SCAN", "program": "dft", "energy_above_hull_meV_per_atom": 109, "magnetic_order": "antiferromagnetic", "kind_of_order_is_decided_in_this_method": false}, "notes_on_the_results": {"notes": ["In the calculated order, spins are parallel out to 3.09 Å, and opposed in all of the Mn–Mn pairs at 4.01 Å and in none at 4.36 Å. The real crystal's pattern can be another.", "It isn't an altermagnet, since a translation takes one spin's atoms to the other's, which makes the two spins' bands the same at every k-point. None of the orders that were searched is one.", "The remaining notes are on the crystal's structure and ground state.", "The crystal's relaxation moved far from the starting structure.", "The magnetic order is undecided, since the lowest states are too close to rank with confidence."]}}